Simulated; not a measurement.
{"material": "I4/mcm CuAl₂(101) on P-3m1 SrZn₂P₂(10-11)", "family": "metals on semiconductors and insulators", "design": {"substrate": "SrZn2P2", "film": "CuAl2", "fit": 1}, "method": "One abrupt interface between two stoichiometric slabs in vacuum, at 0 K, with the film strained to the substrate. Indices are on the axes of each space group's standard setting. Each crystal was relaxed beforehand in r²SCAN+rVV10 in VASP. The learned potential PET-MAD ranked its faces and endings, and with D3 chose the arrangement, and but for magnetic metals and some other magnets set the film's thinning and inner displacements and each slab's far face, which DFT holds as they are. r²SCAN+rVV10 in our DFT code (PAW, 480 eV, dipole correction) relaxed up to 6 Å on each side of the interface, and the same atoms of each slab alone, for up to three pairs of endings. The values are those of the pair with the highest work of separation less the cost of its two cuts, which is the potential's less what the bare slabs gain in DFT. Band edges are those of the unstrained bulk crystals in HSE06, plus any spin–orbit shift from r²SCAN in VASP, lined up by the atoms' potentials in each slab's middle, and followed to the interface along any field there.", "check_against_measurements": {"summary": "The barriers were compared with published measurements on 249 pairs, whatever face was measured and with a pair's two barriers related by its measured gap, and were 0.45 eV off for electrons and 0.53 for holes (root mean square), with the largest misses on wide gaps. Their differences between two substrates under one metal beat predicting none, though for electrons only narrowly without the gaps of over 5 eV, but those between two metals on one substrate didn't: they were 0.44 eV off against 0.38, though 70% of those measured at 0.2 eV or more had the right sign. The works were compared with those of 62 pairs, mostly from liquid drops on ceramics or glass and then raised by 28% (the median by which the solid metals' calculated surface energies exceed their liquids' measured surface tensions), and were 0.76 J/m² too high on average, most of all on nitrides, SiC and diamond, and their differences were worse than predicting none (1.04 against 0.54 J/m²). The dipole is unchecked. Where two metals' barriers were calculated to differ by 0.65 eV or more, the measured difference was typically a third of that, so a ranking of metals is the calculation's, and may not hold in real contacts. The 25 electron barriers that were calculated at 0.6 eV or less, with 1.5 eV or more for holes, were 0.5 eV too low on average. About a fifth of the library was added after this comparison: most of its magnets, ordered alloys and semimetals, every crystal of over 24 atoms, and those with Pr, Nd or a noble gas. Eleven electron barriers with those metals, seven of them Cr's, were then 0.77 eV off, or 0.43 without Cr on BN, which was 2.2 eV too low. Three more were stopped unfinished.", "properties": {"electron barrier": {"bar": "missed, with an error in a change of substrate of 0.63 eV, against a bar of 0.40 and 1.31 for predicting no change", "least_change_taken_as_resolved": "0.65 eV"}, "hole barrier": {"bar": "missed, with an error in a change of substrate of 0.80 eV, against a bar of 0.40 and 1.71 for predicting no change", "least_change_taken_as_resolved": "0.8 eV"}}, "failed": {"a barrier's change between two metals on one substrate": "an error of 0.44 eV, against a bar of 0.40 and 0.38 for predicting no change", "work of separation": "an error in a change of 1.04 J/m², against a bar of 0.45 and 0.54 for predicting no change"}}, "known_limit": "Against measurements of liquid metals on crystals with a gap, this method's works of separation did worse than predicting no change. They are those of ideal, clean faces, and can be many times the measured ones, above all on diamond, SiC and nitrides.", "warnings": ["Nothing tests how far the two crystals would react in time, or whether this interface could be grown. Other faces, endings or oxygen contents can give very different values."], "substrate": {"formula": "SrZn2P2", "space_group": "P-3m1", "lattice_lengths_A": [4.068, 4.068, 7.079], "face": "(10-11)", "cells_in_the_ending": 1, "outer_planes_before_relaxing": "Zn, SrP at 0.8 Å, P at 1.1 Å, Zn at 1.9 Å", "on_the_relaxed_bare_face": "each element's outermost atom lies at a depth of 0.0 Å for Zn, 0.1 Å for P and 0.3 Å for Sr", "hse06_gap_eV": 1.45, "r2scan_rvv10_gap_without_spin_orbit_coupling_eV": 1.05, "spin_orbit_coupling_included": true, "bare_ionisation_energy_eV": 3.99, "bare_electron_affinity_eV": 2.54}, "film": {"formula": "CuAl2", "space_group": "I4/mcm", "lattice_lengths_A": [5.99, 5.99, 4.791], "face": "(101)", "cells_in_the_ending": 1, "outer_planes_before_relaxing": "Al, Cu at 0.3 Å, Al at 0.7 Å, Al at 1.9 Å", "on_the_relaxed_bare_face": "each element's outermost atom lies at a depth of 0.0 Å for Al and 0.3 Å for Cu", "note": "The lattice lengths are the unstrained crystal's, and the bare levels the strained film's.", "bare_work_function_eV": 4.6}, "fit": "4 cells of CuAl₂(101) on 3 of SrZn₂P₂(10-11), with [1-1-1] along [1-10-1], in 96.5 Å² and 189 atoms; the film is strained by +2.7% and +2.2% in the plane and −2.4% along its normal", "values": {"electron_barrier_eV": 0.58, "hole_barrier_eV": 0.87, "work_of_separation_J_per_m2": 0.99, "shortest_distance_across_A": 2.38, "interface_dipole_eV": 1.48}, "standard_errors": {}, "definitions": {"electron_barrier_eV": "The substrate's conduction edge less the Fermi level.", "hole_barrier_eV": "The Fermi level less the substrate's valence edge.", "work_of_separation_J_per_m2": "The energy to part the interface into two relaxed slabs, with the film still strained.", "shortest_distance_across_A": "The shortest distance between an atom of the substrate and one of the film.", "interface_dipole_eV": "How far joining raises the film's levels against the substrate's, from where a common vacuum level puts them."}, "search": ["the learned potential PET-MAD, with D3's dispersion, relaxed 32 placings, and has a work of separation of 1.11 J/m² for this one", "SrZn₂P₂ ends, before relaxing and in one cell of its face, in Zn, SrP at 0.8 Å, P at 1.1 Å, Zn at 1.9 Å", "CuAl₂ ends, before relaxing and in one cell of its face, in Al, Cu at 0.3 Å, Al at 0.7 Å, Al at 1.9 Å"], "other_endings": [], "bonding": "shortest distance across 2.38 Å (Cu–Zn, the film's atom first); contacts within 1.17 times their covalent radii and 0.7 Å of both atoms' shortest: Cu–Zn 3.1 per nm² at 2.38–2.70 Å, Al–P 4.1 per nm² at 2.47–2.62 Å, Al–Zn 4.1 per nm² at 2.58–2.84 Å, Cu–P 1.0 per nm² at 2.72 Å, Cu–Sr 2.1 per nm² at 2.91–3.16 Å, Al–Sr 4.1 per nm² at 3.24–3.68 Å", "structure": {"cell_A": [[-6.102, -7.907, 0.0], [6.102, -7.907, 0.0], [0.0, 0.0, 48.0]], "symbols": "Zn P Sr P Zn Zn P Sr P Zn Zn P Sr P Zn Zn P Sr P Zn Zn P Sr P Zn Zn P Sr P Zn Zn P Sr P Zn Zn P Sr P Zn Zn P Sr P Zn Zn P Sr P Zn Zn P Sr P Zn Zn P Sr P Zn Zn P Sr P Zn Zn P Sr P Zn Zn P Sr P Zn Zn P Sr P Zn Zn P Sr P Zn Zn P Sr P Zn Zn P Sr P Zn Zn P Sr P Zn Zn P Sr P Zn Al Cu Al Al Cu Al Al Cu Al Al Cu Al Al Cu Al Al Cu Al Al Cu Al Al Cu Al Al Cu Al Al Cu Al Al Cu Al Al Cu Al Al Cu Al Al Cu Al Al Cu Al Al Cu Al Al Cu Al Al Cu Al Al Cu Al Al Cu Al Al Cu Al Al Cu Al Al Cu Al Al Cu Al Al Cu Al Al Cu Al Al Cu Al Al Cu Al", "substrate_atoms": 105, "positions_from_the_learned_potential_A": [[-2.04, -4.95, 7.42], [-0.0, -3.78, 7.6], [4.06, -9.45, 7.75], [-2.04, -7.21, 7.96], [-0.0, -6.17, 8.85], [0.0, -3.37, 10.03], [4.07, -10.12, 10.75], [-2.04, -7.87, 10.97], [-0.0, -5.6, 11.18], [-2.03, -4.46, 11.89], [4.07, -9.67, 13.17], [0.0, -0.64, 13.93], [0.0, -6.28, 14.11], [-2.03, -4.01, 14.29], [0.0, -2.89, 15.05], [-0.0, -0.19, 16.33], [0.0, -6.98, 17.08], [-2.03, -4.71, 17.26], [-0.0, -2.44, 17.45], [4.07, -9.23, 18.2], [-0.0, -6.53, 19.48], [-2.03, -5.41, 20.24], [0.0, -3.14, 20.42], [4.07, -8.78, 20.6], [-2.03, -7.66, 21.35], [-2.03, -4.95, 22.62], [-0.01, -3.85, 23.46], [4.06, -9.46, 23.62], [-2.06, -7.22, 23.72], [-0.02, -6.14, 24.42], [-0.03, -3.28, 25.85], [4.08, -10.03, 26.76], [-2.07, -7.86, 26.68], [-0.04, -5.63, 26.8], [-2.04, -4.42, 27.59], [2.03, -4.95, 7.42], [-2.03, -11.69, 7.6], [-4.07, -9.45, 7.75], [2.03, -7.21, 7.96], [4.07, -6.17, 8.85], [-2.03, -11.28, 10.03], [-4.07, -10.12, 10.75], [2.03, -7.87, 10.97], [4.07, -5.6, 11.18], [2.03, -4.46, 11.89], [-4.07, -9.67, 13.17], [-2.03, -8.55, 13.93], [4.07, -6.28, 14.11], [2.03, -4.01, 14.29], [-2.03, -10.8, 15.05], [-2.03, -8.1, 16.33], [4.07, -6.98, 17.08], [2.03, -4.71, 17.26], [-2.03, -10.35, 17.45], [-4.07, -9.23, 18.2], [4.07, -6.53, 19.48], [2.03, -5.41, 20.24], [-2.03, -11.05, 20.42], [-4.07, -8.78, 20.6], [2.03, -7.66, 21.35], [2.03, -4.98, 22.64], [-2.02, -11.71, 23.33], [-4.07, -9.48, 23.54], [2.03, -7.23, 23.77], [4.07, -6.08, 24.34], [-2.02, -11.29, 25.7], [-4.03, -10.15, 26.54], [2.01, -7.9, 26.97], [4.02, -5.67, 26.67], [2.07, -4.58, 27.35], [-0.0, -12.85, 7.42], [2.03, -11.69, 7.6], [-0.0, -9.45, 7.75], [-0.0, -15.12, 7.96], [-4.07, -6.17, 8.85], [2.03, -11.28, 10.03], [-0.0, -10.12, 10.75], [-0.0, -15.77, 10.97], [-4.07, -5.6, 11.18], [0.0, -12.37, 11.89], [-0.0, -9.67, 13.17], [2.03, -8.55, 13.93], [-4.07, -6.28, 14.11], [-0.0, -11.92, 14.29], [2.03, -10.8, 15.05], [2.03, -8.1, 16.33], [-4.07, -6.98, 17.08], [0.0, -12.62, 17.26], [2.03, -10.35, 17.45], [0.0, -9.23, 18.2], [-4.07, -6.53, 19.48], [0.0, -13.32, 20.24], [2.03, -11.05, 20.42], [-0.0, -8.78, 20.6], [0.0, -15.56, 21.35], [0.01, -12.84, 22.6], [2.05, -11.71, 23.39], [0.01, -9.47, 23.59], [0.02, -15.11, 23.72], [-4.06, -6.03, 24.38], [2.02, -11.21, 25.8], [-0.01, -10.17, 26.65], [-6.0, -7.78, 26.65], [-4.03, -5.51, 26.81], [-0.31, -12.42, 27.64], [2.16, -9.0, 40.58], [-0.03, -7.92, 40.38], [1.99, -6.31, 39.97], [4.0, -7.9, 38.89], [-1.66, -8.29, 38.53], [0.86, -8.7, 38.14], [1.86, -6.38, 37.06], [4.44, -6.74, 36.69], [-1.13, -7.15, 36.35], [0.82, -8.69, 35.24], [2.9, -7.13, 34.88], [0.9, -5.51, 34.53], [-1.16, -7.18, 33.4], [1.38, -7.56, 33.0], [3.42, -5.92, 32.76], [0.82, -5.52, 31.69], [-0.15, -8.0, 31.14], [2.23, -8.52, 30.74], [3.29, -5.99, 29.87], [-1.84, -8.42, 29.52], [-0.25, -6.36, 29.19], [0.64, -3.07, 40.58], [4.54, -9.9, 40.38], [-5.63, -8.29, 39.97], [-3.63, -9.88, 38.89], [2.92, -10.27, 38.53], [-0.67, -2.77, 38.14], [0.34, -0.45, 37.06], [-3.19, -8.72, 36.69], [3.44, -9.13, 36.35], [-0.7, -2.76, 35.24], [-4.72, -9.11, 34.88], [5.47, -7.49, 34.53], [3.38, -9.14, 33.41], [-0.17, -1.61, 33.09], [-4.2, -7.94, 32.73], [5.4, -7.45, 31.73], [4.37, -9.89, 31.24], [0.82, -2.34, 30.94], [-4.35, -7.91, 29.86], [2.96, -10.46, 29.2], [4.5, -8.42, 29.32], [-0.89, -12.95, 40.58], [3.02, -3.97, 40.38], [-1.06, -10.26, 39.97], [0.94, -11.85, 38.89], [1.39, -4.34, 38.53], [-2.19, -12.65, 38.14], [-1.19, -10.33, 37.06], [1.39, -10.7, 36.69], [1.92, -3.2, 36.35], [-2.23, -12.64, 35.24], [-0.15, -11.09, 34.88], [-2.16, -9.46, 34.53], [1.89, -3.21, 33.42], [-1.64, -11.49, 33.05], [0.44, -9.95, 32.69], [-2.18, -9.47, 31.7], [2.94, -3.91, 31.24], [-0.65, -12.15, 30.76], [0.22, -10.01, 29.22], [1.29, -4.41, 29.6], [-3.42, -10.26, 28.98], [-2.41, -7.02, 40.58], [1.49, -13.85, 40.38], [-2.58, -4.33, 39.97], [-0.58, -5.92, 38.89], [-0.14, -14.22, 38.53], [-3.72, -6.72, 38.14], [-2.72, -4.4, 37.06], [-0.14, -4.77, 36.69], [0.39, -13.08, 36.35], [-3.75, -6.71, 35.24], [-1.67, -5.16, 34.88], [2.42, -11.44, 34.53], [0.34, -13.09, 33.42], [-3.22, -5.57, 33.1], [-1.17, -3.97, 32.77], [2.38, -11.46, 31.58], [1.35, -13.81, 31.26], [-2.28, -6.42, 30.95], [-1.18, -4.02, 30.04], [-0.29, -14.29, 29.49], [1.72, -12.62, 29.17]], "relaxed_positions_A": [[-2.04, -4.95, 7.42], [-0.0, -3.78, 7.6], [4.06, -9.45, 7.75], [-2.04, -7.21, 7.96], [-0.0, -6.17, 8.85], [0.0, -3.37, 10.03], [4.07, -10.12, 10.75], [-2.04, -7.87, 10.97], [-0.0, -5.6, 11.18], [-2.03, -4.46, 11.89], [4.07, -9.67, 13.17], [0.0, -0.64, 13.93], [0.0, -6.28, 14.11], [-2.03, -4.01, 14.29], [0.0, -2.89, 15.05], [0.0, -0.19, 16.33], [0.0, -6.98, 17.08], [-2.03, -4.71, 17.26], [0.0, -2.44, 17.45], [4.07, -9.23, 18.2], [0.0, -6.53, 19.48], [-2.03, -5.41, 20.24], [0.0, -3.14, 20.42], [4.07, -8.78, 20.6], [-2.03, -7.66, 21.35], [-2.02, -4.93, 22.63], [-0.01, -3.81, 23.45], [4.07, -9.43, 23.63], [-2.05, -7.2, 23.71], [-0.02, -6.11, 24.41], [-0.01, -3.24, 25.86], [4.1, -9.98, 26.8], [-2.06, -7.82, 26.69], [-0.03, -5.58, 26.77], [-2.02, -4.38, 27.56], [2.03, -4.95, 7.42], [-2.03, -11.69, 7.6], [-4.07, -9.45, 7.75], [2.03, -7.21, 7.96], [4.07, -6.17, 8.85], [-2.03, -11.28, 10.03], [-4.07, -10.12, 10.75], [2.03, -7.87, 10.97], [4.07, -5.6, 11.18], [2.03, -4.46, 11.89], [-4.07, -9.67, 13.17], [-2.03, -8.55, 13.93], [4.07, -6.28, 14.11], [2.03, -4.01, 14.29], [-2.03, -10.8, 15.05], [-2.03, -8.1, 16.33], [4.07, -6.98, 17.08], [2.03, -4.71, 17.26], [-2.03, -10.35, 17.45], [-4.07, -9.23, 18.2], [4.07, -6.53, 19.48], [2.03, -5.41, 20.24], [-2.03, -11.05, 20.42], [-4.07, -8.78, 20.6], [2.03, -7.66, 21.35], [2.03, -4.96, 22.65], [-2.02, -11.69, 23.33], [-4.06, -9.46, 23.55], [2.03, -7.21, 23.76], [4.07, -6.05, 24.36], [-2.01, -11.25, 25.7], [-4.01, -10.1, 26.53], [2.01, -7.84, 27.01], [4.03, -5.61, 26.69], [2.06, -4.54, 27.36], [-0.0, -12.85, 7.42], [2.03, -11.69, 7.6], [-0.0, -9.45, 7.75], [-0.0, -15.12, 7.96], [-4.07, -6.17, 8.85], [2.03, -11.28, 10.03], [-0.0, -10.12, 10.75], [-0.0, -15.77, 10.97], [-4.07, -5.6, 11.18], [0.0, -12.37, 11.89], [0.0, -9.67, 13.17], [2.03, -8.55, 13.93], [-4.07, -6.28, 14.11], [0.0, -11.92, 14.29], [2.03, -10.8, 15.05], [2.03, -8.1, 16.33], [-4.07, -6.98, 17.08], [0.0, -12.62, 17.26], [2.03, -10.35, 17.45], [0.0, -9.23, 18.2], [-4.07, -6.53, 19.48], [0.0, -13.32, 20.24], [2.03, -11.05, 20.42], [0.0, -8.78, 20.6], [0.0, -15.56, 21.35], [0.01, -12.83, 22.62], [2.05, -11.69, 23.39], [0.01, -9.45, 23.61], [0.02, -15.09, 23.71], [-4.05, -6.03, 24.37], [2.01, -11.17, 25.81], [-0.0, -10.13, 26.66], [-6.0, -7.71, 26.68], [-4.02, -5.46, 26.8], [-0.34, -12.37, 27.76], [2.13, -9.04, 40.62], [-0.07, -7.96, 40.41], [1.96, -6.35, 40.0], [3.96, -7.94, 38.93], [-1.7, -8.33, 38.57], [0.82, -8.73, 38.17], [1.82, -6.41, 37.09], [4.4, -6.78, 36.73], [-1.17, -7.18, 36.39], [0.79, -8.72, 35.28], [2.87, -7.17, 34.92], [0.86, -5.54, 34.56], [-1.16, -7.23, 33.44], [1.37, -7.6, 33.04], [3.38, -5.96, 32.79], [0.79, -5.56, 31.69], [-0.15, -8.0, 31.18], [2.26, -8.53, 30.78], [3.32, -6.04, 29.93], [-1.82, -8.43, 29.53], [-0.25, -6.36, 29.19], [0.6, -3.11, 40.62], [4.51, -9.94, 40.41], [-5.67, -8.32, 40.0], [-3.67, -9.91, 38.93], [2.88, -10.3, 38.57], [-0.7, -2.8, 38.17], [0.3, -0.48, 37.09], [-3.22, -8.76, 36.73], [3.41, -9.16, 36.39], [-0.74, -2.79, 35.28], [-4.76, -9.14, 34.92], [5.44, -7.52, 34.56], [3.35, -9.2, 33.45], [-0.19, -1.66, 33.12], [-4.2, -8.0, 32.76], [5.38, -7.47, 31.77], [4.35, -9.92, 31.27], [0.82, -2.38, 30.96], [-4.34, -7.93, 29.92], [2.94, -10.48, 29.22], [4.54, -8.48, 29.35], [-0.93, -12.99, 40.62], [2.98, -4.01, 40.41], [-1.09, -10.3, 40.0], [0.91, -11.89, 38.93], [1.35, -4.37, 38.57], [-2.23, -12.69, 38.17], [-1.23, -10.37, 37.09], [1.35, -10.73, 36.73], [1.88, -3.23, 36.39], [-2.26, -12.68, 35.28], [-0.18, -11.12, 34.92], [-2.19, -9.5, 34.56], [1.88, -3.25, 33.45], [-1.65, -11.54, 33.07], [0.38, -9.97, 32.71], [-2.21, -9.52, 31.67], [2.94, -3.94, 31.24], [-0.61, -12.17, 30.77], [0.3, -10.03, 29.27], [1.29, -4.42, 29.61], [-3.47, -10.26, 28.97], [-2.45, -7.06, 40.62], [1.45, -13.89, 40.41], [-2.62, -4.37, 40.0], [-0.62, -5.96, 38.93], [-0.17, -14.26, 38.57], [-3.75, -6.76, 38.17], [-2.75, -4.44, 37.09], [-0.17, -4.8, 36.73], [0.36, -13.11, 36.39], [-3.79, -6.75, 35.28], [-1.71, -5.19, 34.92], [2.38, -11.48, 34.56], [0.32, -13.13, 33.45], [-3.23, -5.62, 33.13], [-1.18, -4.02, 32.79], [2.33, -11.47, 31.6], [1.35, -13.84, 31.29], [-2.24, -6.42, 30.99], [-1.18, -4.05, 30.06], [-0.28, -14.32, 29.53], [1.78, -12.73, 29.17]], "largest_force_eV_per_A": 0.031}, "run_times": ["structure search with the learned potential PET-MAD and D3 (189 atoms): 263 s on 16 vCPUs (AMD EPYC).", "r²SCAN+rVV10 potentials and edges of a bulk crystal in our DFT code (5 atoms): 5 s on 16 vCPUs (AMD EPYC).", "HSE06 band edges of a bulk crystal in our DFT code (5 atoms): 10 s on 16 vCPUs (Intel Xeon).", "r²SCAN+rVV10 relaxation of a slab in our DFT code, 3 runs (84 to 189 atoms): 48 to 408 s each on 16 vCPUs (AMD EPYC).", "r²SCAN+rVV10 single point of a slab in our DFT code (189 atoms): 373 s on 60 vCPUs (Intel Xeon).", "r²SCAN+rVV10 single point of a slab in our DFT code, 2 runs (84 to 105 atoms): 91 to 172 s each on 16 vCPUs (AMD EPYC, Intel Xeon)."]}